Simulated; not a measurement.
{"material": "P-3m1 SrMg₂As₂(0001) on F-43m ZnS(110)", "family": "junctions of semiconductors and insulators", "design": {"substrate": "ZnS", "film": "SrMg2As2", "fit": 1}, "method": "One abrupt interface between two stoichiometric slabs in vacuum, at 0 K, with the film strained to the substrate. Indices are on the axes of each space group's standard setting. Each crystal was relaxed beforehand in r²SCAN+rVV10 in VASP. The learned potential PET-MAD ranked its faces and endings, and with D3 chose the arrangement, and but for magnetic metals and some other magnets set the film's thinning and inner displacements and each slab's far face, which DFT holds as they are. r²SCAN+rVV10 in our DFT code (PAW, 480 eV, dipole correction) relaxed up to 6 Å on each side of the interface, and the same atoms of each slab alone, for up to three pairs of endings. The values are those of the pair with the highest work of separation less the cost of its two cuts, which is the potential's less what the bare slabs gain in DFT. Band edges are those of the unstrained bulk crystals in HSE06, plus any spin–orbit shift from r²SCAN in VASP, lined up by the atoms' potentials in each slab's middle, and followed to the interface along any field there.", "check_against_measurements": {"summary": "The valence offsets were compared with published measurements on 103 pairs, whatever face was measured, and the conduction offsets on 40, many of them derived from measured gaps. They were 0.91 and 0.93 eV off (root mean square). Half of the valence offsets were within 0.38 eV, but 19 missed by over 1 eV, and the worst by 3.9 eV. Sorted afterwards, those with a face that is said to be made neutral by a partly filled plane, or with a warning of a field, did no better than predicting no change, and those with a gap of over 6 eV were about 1.2 eV off. The work and the dipole are unchecked. About a fifth of the library was added after this comparison: most of its magnets, ordered alloys and semimetals, every crystal of over 24 atoms, and those with Pr, Nd or a noble gas.", "properties": {"valence offset": {"bar": "missed, with a mean error in a change of 0.92 eV, against a bar of 0.35 and 1.76 for predicting no change", "least_change_taken_as_resolved": "0.95 eV"}, "conduction offset": {"bar": "missed, with a mean error in a change of 0.70 eV, against a bar of 0.35 and 1.42 for predicting no change", "least_change_taken_as_resolved": "0.95 eV"}}}, "known_limit": "Our DFT code often warns that a k-mesh, which is shifted off Γ, lacks the crystal's symmetry. For 107 bulk crystals with that warning, the HSE06 gaps were within 0.1 eV of VASP's. Its effect on the slabs is untested.", "warnings": ["Nothing tests how far the two crystals would react in time, or whether this interface could be grown. Other faces, endings or oxygen contents can give very different values."], "substrate": {"formula": "ZnS", "space_group": "F-43m", "lattice_lengths_A": [5.37, 5.37, 5.37], "face": "(110)", "cells_in_the_ending": 1, "outer_planes_before_relaxing": "ZnS, ZnS at 1.9 Å", "on_the_relaxed_bare_face": "each element's outermost atom lies at a depth of 0.0 Å for S and 0.6 Å for Zn", "hse06_gap_eV": 3.4, "r2scan_rvv10_gap_without_spin_orbit_coupling_eV": 2.7, "spin_orbit_coupling_included": true, "bare_ionisation_energy_eV": 6.79, "bare_electron_affinity_eV": 3.39}, "film": {"formula": "SrMg2As2", "space_group": "P-3m1", "lattice_lengths_A": [4.402, 4.402, 7.389], "face": "(0001)", "cells_in_the_ending": 1, "outer_planes_before_relaxing": "Mg, As at 0.8 Å, Sr at 2.7 Å", "on_the_relaxed_bare_face": "each element's outermost atom lies at a depth of 0.0 Å for Mg, 0.6 Å for As and 2.6 Å for Sr", "note": "The lattice lengths are the unstrained crystal's, and the bare levels the strained film's.", "hse06_gap_eV": 1.86, "r2scan_rvv10_gap_without_spin_orbit_coupling_eV": 1.7, "spin_orbit_coupling_included": true, "bare_ionisation_energy_eV": 4.0, "bare_electron_affinity_eV": 2.14}, "fit": "5 cells of SrMg₂As₂(0001) on 4 of ZnS(110), with [1-100] along [1-10], in 81.6 Å² and 155 atoms; the film is strained by −0.4% and −2.4% in the plane and +0.9% along its normal", "values": {"valence_offset_eV": 1.26, "conduction_offset_eV": -0.28, "work_of_separation_J_per_m2": 0.79, "shortest_distance_across_A": 2.41, "interface_dipole_eV": -1.53, "alignment": "straddling (type I), with the lower conduction edge in SrMg₂As₂ and the higher valence edge in SrMg₂As₂"}, "standard_errors": {}, "definitions": {"valence_offset_eV": "The film's valence edge less the substrate's.", "conduction_offset_eV": "The film's conduction edge less the substrate's.", "work_of_separation_J_per_m2": "The energy to part the interface into two relaxed slabs, with the film still strained.", "shortest_distance_across_A": "The shortest distance between an atom of the substrate and one of the film.", "interface_dipole_eV": "How far joining raises the film's levels against the substrate's, from where a common vacuum level puts them."}, "search": ["the learned potential PET-MAD, with D3's dispersion, relaxed 32 placings, and has a work of separation of 0.84 J/m² for this one", "ZnS ends, before relaxing and in one cell of its face, in ZnS, ZnS at 1.9 Å", "SrMg₂As₂ ends, before relaxing and in one cell of its face, in Mg, As at 0.8 Å, Sr at 2.7 Å"], "other_endings": [], "bonding": "shortest distance across 2.41 Å (Mg–S, the film's atom first); contacts within 1.17 times their covalent radii and 0.7 Å of both atoms' shortest: Mg–S 4.9 per nm² at 2.41–2.83 Å, As–Zn 3.7 per nm² at 2.52–2.63 Å, Mg–Zn 1.2 per nm² at 2.86 Å", "structure": {"cell_A": [[-7.595, 0.0, 0.0], [-3.798, -10.741, 0.0], [0.0, 0.0, 53.76]], "symbols": "Zn S Zn S Zn S Zn S Zn S Zn S Zn S Zn S Zn S Zn S Zn S Zn S Zn S Zn S Zn S Zn S Zn S Zn S Zn S Zn S Zn S Zn S Zn S Zn S Zn S Zn S Zn S Zn S Zn S Zn S Zn S Zn S Zn S Zn S Zn S Zn S Zn S Zn S Zn S Zn S Mg As Sr As Mg Mg As Sr As Mg Mg As Sr As Mg Mg As Sr As Mg Mg As Sr As Mg Mg As Sr As Mg Mg As Sr As Mg Mg As Sr As Mg Mg As Sr As Mg Mg As Sr As Mg Mg As Sr As Mg Mg As Sr As Mg Mg As Sr As Mg Mg As Sr As Mg Mg As Sr As Mg", "substrate_atoms": 80, "positions_from_the_learned_potential_A": [[-5.7, -2.3, 7.65], [-3.8, -1.25, 7.08], [-7.59, -5.37, 9.02], [-5.7, -4.03, 9.12], [-5.7, -2.67, 11.03], [-7.59, -1.32, 10.98], [-3.8, -0.0, 12.9], [-5.7, -4.03, 12.9], [-5.7, -2.69, 14.8], [-3.8, -1.34, 14.8], [-7.6, -5.37, 16.7], [-5.7, -4.03, 16.7], [-5.7, -2.69, 18.6], [-7.6, -1.34, 18.6], [-7.61, -5.41, 20.55], [-5.71, -4.06, 20.47], [-5.72, -2.71, 22.35], [-7.58, -1.35, 22.48], [-7.65, -5.1, 24.48], [-5.61, -4.12, 24.14], [-1.9, -2.3, 7.65], [-7.6, -1.25, 7.08], [-3.8, -5.37, 9.02], [-1.9, -4.03, 9.12], [-1.9, -2.67, 11.03], [-3.8, -1.32, 10.98], [-0.0, -0.0, 12.9], [-1.9, -4.03, 12.9], [-1.9, -2.69, 14.8], [-7.6, -1.34, 14.8], [-3.8, -5.37, 16.7], [-1.9, -4.03, 16.7], [-1.9, -2.69, 18.6], [-3.8, -1.34, 18.6], [-3.79, -5.37, 20.5], [-1.89, -4.04, 20.46], [-1.88, -2.7, 22.33], [-3.81, -1.38, 22.29], [-3.78, -5.61, 24.45], [-2.04, -3.97, 24.22], [-5.7, -7.67, 7.65], [-3.8, -6.62, 7.08], [-3.8, -0.0, 9.02], [-5.7, -9.4, 9.12], [-5.7, -8.05, 11.03], [-7.59, -6.69, 10.98], [-3.8, -5.37, 12.9], [-5.7, -9.4, 12.9], [-5.7, -8.06, 14.8], [-3.8, -6.71, 14.8], [-3.8, 0.0, 16.7], [-5.7, -9.4, 16.7], [-5.7, -8.06, 18.6], [-7.6, -6.71, 18.6], [-7.59, -10.71, 20.43], [-5.69, -9.38, 20.48], [-5.71, -7.93, 22.31], [-7.64, -6.67, 22.54], [-7.58, -10.4, 23.71], [-5.64, -9.39, 24.1], [-9.5, -7.67, 7.65], [-7.6, -6.62, 7.08], [-7.59, -0.0, 9.02], [-9.49, -9.4, 9.12], [-9.49, -8.05, 11.03], [-3.8, -6.69, 10.98], [-7.6, -5.37, 12.9], [-9.49, -9.4, 12.9], [-9.49, -8.06, 14.8], [-7.6, -6.71, 14.8], [0.0, 0.0, 16.7], [-9.49, -9.4, 16.7], [-9.49, -8.06, 18.6], [-3.8, -6.71, 18.6], [-0.01, -0.02, 20.54], [-9.5, -9.41, 20.49], [-9.48, -8.07, 22.37], [-3.75, -6.73, 22.41], [-7.6, -0.07, 24.47], [-9.47, -9.37, 24.37], [-0.17, -0.41, 46.68], [-5.24, -9.01, 46.06], [-10.3, -9.01, 44.04], [-0.18, -0.41, 42.1], [-5.26, -9.01, 41.28], [-0.17, -0.41, 39.38], [-5.25, -9.01, 38.56], [-10.31, -9.01, 36.61], [-0.18, -0.41, 34.65], [-5.26, -9.01, 33.83], [-0.17, -0.41, 31.93], [-5.23, -9.0, 31.12], [-10.34, -8.99, 29.18], [-0.23, -0.49, 26.95], [-5.42, -8.91, 26.45], [-3.97, -2.56, 46.68], [-5.24, -0.41, 46.06], [-2.71, -0.41, 44.04], [-3.98, -2.56, 42.1], [-5.26, -0.41, 41.28], [-3.97, -2.56, 39.38], [-5.25, -0.41, 38.56], [-2.71, -0.41, 36.61], [-3.98, -2.56, 34.65], [-5.26, -0.41, 33.83], [-3.97, -2.56, 31.93], [-5.27, -0.41, 31.13], [-2.68, -0.44, 29.22], [-3.99, -2.46, 27.42], [-5.21, -0.32, 26.57], [-3.97, -6.86, 46.68], [-5.24, -4.71, 46.06], [-2.71, -4.71, 44.04], [-3.98, -6.86, 42.1], [-5.26, -4.71, 41.28], [-3.97, -6.86, 39.38], [-5.25, -4.71, 38.56], [-2.71, -4.71, 36.61], [-3.98, -6.86, 34.65], [-5.26, -4.71, 33.83], [-3.97, -6.86, 31.93], [-5.25, -4.71, 31.11], [-2.74, -4.73, 29.11], [-3.97, -6.73, 26.79], [-5.35, -4.42, 26.53], [-7.76, -4.71, 46.68], [-1.45, -2.56, 46.06], [-6.5, -2.56, 44.04], [-7.77, -4.71, 42.1], [-1.46, -2.56, 41.28], [-7.77, -4.71, 39.38], [-1.45, -2.56, 38.56], [-6.51, -2.56, 36.61], [-7.77, -4.71, 34.65], [-1.46, -2.56, 33.83], [-7.77, -4.71, 31.93], [-1.44, -2.58, 31.12], [-6.55, -2.55, 29.15], [-7.84, -4.92, 27.12], [-1.63, -2.75, 26.33], [-7.76, -9.01, 46.68], [-9.04, -6.86, 46.06], [-6.5, -6.86, 44.04], [-7.77, -9.01, 42.1], [-9.05, -6.86, 41.28], [-7.77, -9.01, 39.38], [-9.05, -6.86, 38.56], [-6.51, -6.86, 36.61], [-7.77, -9.01, 34.65], [-9.05, -6.86, 33.83], [-7.77, -9.01, 31.93], [-9.06, -6.85, 31.12], [-6.52, -6.83, 29.19], [-7.75, -9.04, 27.6], [-9.04, -7.24, 26.34]], "relaxed_positions_A": [[-5.7, -2.3, 7.65], [-3.8, -1.25, 7.08], [-7.59, -5.37, 9.02], [-5.7, -4.03, 9.12], [-5.7, -2.67, 11.03], [-7.59, -1.32, 10.98], [-3.8, 0.0, 12.9], [-5.7, -4.03, 12.9], [-5.7, -2.69, 14.8], [-3.8, -1.34, 14.8], [-7.6, -5.37, 16.7], [-5.7, -4.03, 16.7], [-5.7, -2.69, 18.6], [-7.6, -1.34, 18.6], [-7.6, -5.41, 20.56], [-5.71, -4.06, 20.46], [-5.71, -2.71, 22.34], [-7.58, -1.35, 22.48], [-7.65, -5.07, 24.51], [-5.61, -4.13, 24.13], [-1.9, -2.3, 7.65], [-7.6, -1.25, 7.08], [-3.8, -5.37, 9.02], [-1.9, -4.03, 9.12], [-1.9, -2.67, 11.03], [-3.8, -1.32, 10.98], [0.0, 0.0, 12.9], [-1.9, -4.03, 12.9], [-1.9, -2.69, 14.8], [-7.6, -1.34, 14.8], [-3.8, -5.37, 16.7], [-1.9, -4.03, 16.7], [-1.9, -2.69, 18.6], [-3.8, -1.34, 18.6], [-3.79, -5.37, 20.51], [-1.88, -4.04, 20.46], [-1.88, -2.69, 22.34], [-3.81, -1.37, 22.29], [-3.78, -5.62, 24.46], [-2.04, -3.97, 24.21], [-5.7, -7.67, 7.65], [-3.8, -6.62, 7.08], [-3.8, -0.0, 9.02], [-5.7, -9.4, 9.12], [-5.7, -8.05, 11.03], [-7.59, -6.69, 10.98], [-3.8, -5.37, 12.9], [-5.7, -9.4, 12.9], [-5.7, -8.06, 14.8], [-3.8, -6.71, 14.8], [-3.8, 0.0, 16.7], [-5.7, -9.4, 16.7], [-5.7, -8.06, 18.6], [-7.6, -6.71, 18.6], [-7.59, -10.71, 20.43], [-5.69, -9.38, 20.48], [-5.71, -7.93, 22.32], [-7.63, -6.66, 22.55], [-7.6, -10.41, 23.73], [-5.65, -9.41, 24.09], [-9.5, -7.67, 7.65], [-7.6, -6.62, 7.08], [-7.59, -0.0, 9.02], [-9.49, -9.4, 9.12], [-9.49, -8.05, 11.03], [-3.8, -6.69, 10.98], [-7.6, -5.37, 12.9], [-9.49, -9.4, 12.9], [-9.49, -8.06, 14.8], [-7.6, -6.71, 14.8], [0.0, 0.0, 16.7], [-9.49, -9.4, 16.7], [-9.49, -8.06, 18.6], [-3.8, -6.71, 18.6], [-0.01, -0.02, 20.54], [-9.5, -9.41, 20.49], [-9.47, -8.07, 22.37], [-3.75, -6.73, 22.4], [-7.6, -0.07, 24.48], [-9.48, -9.36, 24.36], [-0.17, -0.42, 46.71], [-5.24, -9.01, 46.1], [-10.3, -9.01, 44.07], [-0.18, -0.42, 42.13], [-5.25, -9.01, 41.32], [-0.17, -0.41, 39.42], [-5.25, -9.01, 38.6], [-10.31, -9.01, 36.64], [-0.18, -0.42, 34.68], [-5.25, -9.01, 33.87], [-0.17, -0.41, 31.96], [-5.23, -9.0, 31.15], [-10.32, -9.0, 29.21], [-0.22, -0.5, 26.96], [-5.42, -8.92, 26.44], [-3.96, -2.56, 46.71], [-5.24, -0.42, 46.1], [-2.7, -0.41, 44.07], [-3.98, -2.56, 42.13], [-5.25, -0.42, 41.32], [-3.97, -2.56, 39.42], [-5.25, -0.41, 38.6], [-2.71, -0.42, 36.64], [-3.98, -2.56, 34.68], [-5.25, -0.42, 33.87], [-3.97, -2.56, 31.96], [-5.26, -0.42, 31.16], [-2.68, -0.44, 29.25], [-4.0, -2.46, 27.42], [-5.2, -0.32, 26.57], [-3.96, -6.86, 46.71], [-5.24, -4.71, 46.1], [-2.7, -4.71, 44.07], [-3.98, -6.86, 42.13], [-5.25, -4.71, 41.32], [-3.97, -6.86, 39.42], [-5.25, -4.71, 38.6], [-2.71, -4.71, 36.64], [-3.98, -6.86, 34.68], [-5.25, -4.71, 33.87], [-3.97, -6.86, 31.96], [-5.25, -4.71, 31.13], [-2.73, -4.73, 29.13], [-3.97, -6.72, 26.79], [-5.35, -4.42, 26.52], [-7.76, -4.71, 46.71], [-1.45, -2.57, 46.1], [-6.5, -2.56, 44.07], [-7.77, -4.71, 42.13], [-1.46, -2.56, 41.32], [-7.77, -4.71, 39.42], [-1.45, -2.56, 38.6], [-6.51, -2.56, 36.64], [-7.77, -4.71, 34.68], [-1.46, -2.56, 33.87], [-7.77, -4.71, 31.96], [-1.44, -2.58, 31.14], [-6.54, -2.56, 29.18], [-7.84, -4.92, 27.13], [-1.63, -2.74, 26.33], [-7.76, -9.01, 46.71], [-9.04, -6.86, 46.1], [-6.5, -6.86, 44.07], [-7.77, -9.01, 42.13], [-9.05, -6.86, 41.32], [-7.77, -9.01, 39.42], [-9.04, -6.86, 38.6], [-6.51, -6.86, 36.64], [-7.77, -9.01, 34.68], [-9.05, -6.86, 33.87], [-7.77, -9.01, 31.96], [-9.06, -6.85, 31.14], [-6.52, -6.83, 29.21], [-7.75, -9.04, 27.6], [-9.03, -7.25, 26.33]], "largest_force_eV_per_A": 0.029}, "run_times": ["structure search with the learned potential PET-MAD and D3 (155 atoms): 179 s on 16 vCPUs (AMD EPYC).", "r²SCAN+rVV10 potentials and edges of a bulk crystal in our DFT code, 2 runs (2 to 5 atoms): 4 to 5 s each on 16 vCPUs (AMD EPYC).", "HSE06 band edges of a bulk crystal in our DFT code, 2 runs (2 to 5 atoms): 9 to 12 s each on 16 vCPUs (AMD EPYC, Intel Xeon).", "r²SCAN+rVV10 relaxation of a slab in our DFT code, 3 runs (75 to 155 atoms): 25 to 579 s each on 16 vCPUs (AMD EPYC, Intel Xeon).", "r²SCAN+rVV10 single point of a slab in our DFT code, 3 runs (75 to 155 atoms): 48 to 238 s each on 16 vCPUs (AMD EPYC, Intel Xeon)."]}